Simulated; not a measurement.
{"material": "amorphous Si₁₈Se₈₂", "family": "chalcogenide glasses", "design": {"Ge": 0, "As": 0, "Sb": 0, "Si": 18, "Ga": 0, "chalcogens": {"Se": 100}}, "nominal_atomic_percent": {"Si": 18, "Se": 82.0}, "method": "One small cell of this glass, which a learned potential quenched from the melt. r²SCAN-D3 in the DFT code relaxed the atoms without spin, in a cell whose volume the potential had set, and HSE06 was run on the result. A gap lies between a cell's highest filled and lowest empty levels at Γ. The gap without tail states leaves about four orbitals per hundred atoms out of each band. The formation energy is from the elements' crystals, with no correction. The quench is many orders of magnitude faster than any real melt's, and the glass has no hydrogen or pores, so a deposited film may be denser or lighter. This composition may crystallise or unmix when it is really melted. In tests r²SCAN-D3 lowered the potential's resting cells by 20 to 75 meV/atom, so the potential's structures are approximate.", "check_against_measurements": "None of these values has been checked against measurements.", "atoms_in_the_cell": {"Se": 65, "Si": 14}, "shows_crystalline_order": false, "formation_energy_ev_per_atom": -0.178, "r2scan_gap_ev": 1.438, "r2scan_gap_without_tail_states_ev": 1.9, "hse06_gap_ev": 2.066, "hse06_gap_without_tail_states_ev": 2.539, "relaxation": {"converged": true, "steps": 26, "energy_change_ev": -3.675, "largest_force_left_ev_per_angstrom": 0.05}, "structure_from_the_learned_potential": {"cubic_cell_side_angstrom": 13.713, "positions_angstrom": {"Se": [[5.443, 3.303, 9.843], [7.301, 7.333, 1.349], [4.449, 11.048, 2.746], [4.631, 8.597, 8.064], [13.708, 0.953, 4.275], [3.538, 1.329, 7.493], [9.543, 8.872, 7.017], [4.598, 9.221, 13.362], [7.15, 3.771, 2.134], [13.211, 7.414, 2.713], [5.352, 0.034, 0.368], [2.794, 9.05, 9.476], [0.453, 0.932, 7.953], [4.855, 7.243, 12.096], [10.348, 2.578, 3.607], [4.552, 5.514, 13.673], [1.389, 4.271, 6.507], [7.394, 13.389, 3.548], [1.975, 11.784, 5.458], [10.359, 8.853, 0.857], [11.83, 0.964, 7.663], [1.181, 11.917, 10.888], [7.371, 9.635, 4.125], [5.121, 1.735, 5.799], [10.694, 5.471, 10.338], [13.003, 3.828, 5.503], [12.365, 11.484, 7.523], [7.802, 4.85, 12.16], [3.639, 4.194, 3.354], [1.512, 6.582, 13.263], [13.33, 9.3, 7.337], [8.95, 11.425, 10.604], [5.6, 6.671, 5.15], [9.171, 1.776, 13.672], [9.806, 6.726, 4.074], [0.143, 3.645, 10.439], [10.673, 11.468, 12.181], [1.842, 6.506, 5.894], [4.907, 1.048, 9.368], [12.06, 6.173, 8.568], [12.839, 2.276, 0.804], [5.062, 10.79, 11.641], [1.47, 4.295, 2.429], [12.563, 8.36, 9.319], [0.655, 12.471, 3.624], [10.978, 10.455, 4.194], [5.151, 6.429, 8.837], [10.524, 5.133, 0.85], [11.292, 13.052, 1.88], [11.684, 13.586, 11.793], [5.417, 11.743, 6.332], [12.935, 6.823, 12.754], [7.655, 11.112, 0.66], [13.672, 10.319, 0.332], [11.587, 3.395, 10.999], [6.685, 2.806, 11.794], [7.682, 13.316, 11.215], [3.95, 0.819, 3.982], [3.145, 7.764, 2.673], [5.447, 5.106, 6.895], [0.726, 1.378, 10.266], [0.994, 9.828, 11.963], [8.962, 12.517, 6.599], [11.543, 3.312, 7.262], [2.415, 11.296, 8.955]], "Si": [[6.447, 12.208, 12.793], [9.503, 6.945, 1.809], [9.356, 3.324, 1.657], [6.192, 12.324, 1.935], [12.059, 1.314, 2.717], [3.52, 6.245, 4.321], [7.358, 11.736, 5.122], [11.229, 0.794, 0.127], [4.038, 12.325, 4.611], [6.788, 5.295, 0.454], [12.577, 8.32, 0.721], [9.43, 8.871, 4.751], [10.491, 10.845, 6.398], [1.413, 6.526, 1.847]]}}, "structure_relaxed_by_dft": {"cubic_cell_side_angstrom": 13.713, "positions_angstrom": {"Se": [[4.663, 2.499, 10.708], [7.53, 7.309, 0.691], [4.243, 10.981, 2.59], [5.151, 9.001, 7.603], [13.394, 0.751, 4.448], [3.679, 2.217, 7.119], [9.364, 8.6, 7.016], [4.183, 8.829, 12.077], [7.283, 3.716, 1.91], [13.484, 8.366, 3.093], [5.261, 13.298, 13.646], [2.939, 9.424, 8.327], [0.109, 1.201, 7.858], [4.688, 6.527, 11.726], [10.243, 2.484, 3.524], [4.617, 5.296, 0.053], [0.949, 4.214, 6.767], [7.25, 13.267, 3.351], [1.722, 11.497, 5.257], [10.524, 8.928, 0.847], [11.492, 1.305, 7.763], [2.641, 11.47, 11.645], [7.084, 9.517, 4.181], [4.972, 1.875, 5.177], [10.917, 5.353, 10.45], [12.691, 3.942, 5.457], [11.831, 11.345, 7.912], [7.779, 4.738, 11.828], [2.926, 4.045, 3.551], [1.92, 7.39, 0.146], [13.284, 9.482, 7.614], [9.305, 11.575, 10.289], [5.503, 5.537, 5.652], [9.441, 1.814, 13.478], [9.582, 6.71, 3.9], [0.728, 3.844, 10.624], [10.852, 11.448, 12.013], [1.724, 6.401, 6.329], [4.747, 1.033, 8.894], [12.249, 6.099, 8.758], [13.01, 2.077, 0.917], [5.918, 10.133, 11.086], [0.869, 4.944, 2.805], [13.2, 8.176, 9.527], [0.412, 12.339, 3.505], [10.761, 10.376, 4.332], [6.047, 7.247, 8.814], [10.737, 5.136, 0.856], [11.132, 12.964, 1.787], [12.074, 13.471, 11.781], [5.133, 11.986, 6.181], [13.366, 7.119, 13.271], [7.508, 10.758, 0.715], [13.579, 10.863, 0.243], [12.519, 4.053, 11.839], [6.887, 2.584, 11.55], [7.732, 13.074, 11.205], [3.512, 0.716, 3.76], [3.486, 7.676, 3.426], [5.06, 5.265, 7.933], [0.842, 1.557, 10.054], [0.47, 10.471, 11.713], [8.557, 12.308, 6.665], [11.143, 3.582, 7.177], [2.747, 11.564, 9.326]], "Si": [[6.568, 11.706, 12.601], [9.59, 6.962, 1.615], [9.486, 3.294, 1.505], [6.04, 12.142, 1.756], [11.957, 1.158, 2.743], [3.377, 5.876, 4.833], [7.091, 11.68, 5.008], [11.415, 0.699, 0.029], [3.727, 12.246, 4.42], [6.881, 5.183, 0.19], [12.807, 8.792, 0.956], [9.179, 8.777, 4.744], [10.173, 10.673, 6.516], [1.544, 7.099, 2.385]]}}, "run_times": ["a learned potential's quench at 0.5 K/ps in LAMMPS, 4 melts to a run, 4 runs (400 atoms): 5,364 to 5,539 s each on 4 vCPUs (AMD EPYC).", "a learned potential's quench of 6 small cells in LAMMPS (79 atoms): 212 s on 4 vCPUs (AMD EPYC).", "r²SCAN-D3 relaxation, 6 runs (78 to 82 atoms): 201 to 990 s each on 16 vCPUs (AMD EPYC, Intel Xeon).", "r²SCAN-D3 single point, 6 runs (78 to 82 atoms): 7 to 16 s each on 16 vCPUs (AMD EPYC, Intel Xeon).", "HSE06 single point, 6 runs (78 to 82 atoms): 23 to 74 s each on 16 vCPUs (AMD EPYC, Intel Xeon)."]}